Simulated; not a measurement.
{"material": "I4/mcm W₅Si₃(100) on P6₃mc AlN(10-10)", "family": "metals on semiconductors and insulators", "design": {"substrate": "AlN", "film": "W5Si3", "fit": 1}, "method": "One abrupt interface between two stoichiometric slabs in vacuum, at 0 K, with the film strained to the substrate. Indices are on the axes of each space group's standard setting. Each crystal was relaxed beforehand in r²SCAN+rVV10 in VASP. The learned potential PET-MAD ranked its faces and endings, and with D3 chose the arrangement, and but for magnetic metals and some other magnets set the film's thinning and inner displacements and each slab's far face, which DFT holds as they are. r²SCAN+rVV10 in our DFT code (PAW, 480 eV, dipole correction) relaxed up to 6 Å on each side of the interface, and the same atoms of each slab alone, for up to three pairs of endings. The values are those of the pair with the highest work of separation less the cost of its two cuts, which is the potential's less what the bare slabs gain in DFT. Band edges are those of the unstrained bulk crystals in HSE06, plus any spin–orbit shift from r²SCAN in VASP, lined up by the atoms' potentials in each slab's middle, and followed to the interface along any field there.", "check_against_measurements": {"summary": "The barriers were compared with published measurements on 249 pairs, whatever face was measured and with a pair's two barriers related by its measured gap, and were 0.45 eV off for electrons and 0.53 for holes (root mean square), with the largest misses on wide gaps. Their differences between two substrates under one metal beat predicting none, though for electrons only narrowly without the gaps of over 5 eV, but those between two metals on one substrate didn't: they were 0.44 eV off against 0.38, though 70% of those measured at 0.2 eV or more had the right sign. The works were compared with those of 62 pairs, mostly from liquid drops on ceramics or glass and then raised by 28% (the median by which the solid metals' calculated surface energies exceed their liquids' measured surface tensions), and were 0.76 J/m² too high on average, most of all on nitrides, SiC and diamond, and their differences were worse than predicting none (1.04 against 0.54 J/m²). The dipole is unchecked. Where two metals' barriers were calculated to differ by 0.65 eV or more, the measured difference was typically a third of that, so a ranking of metals is the calculation's, and may not hold in real contacts. The 25 electron barriers that were calculated at 0.6 eV or less, with 1.5 eV or more for holes, were 0.5 eV too low on average. About a fifth of the library was added after this comparison: most of its magnets, ordered alloys and semimetals, every crystal of over 24 atoms, and those with Pr, Nd or a noble gas. Eleven electron barriers with those metals, seven of them Cr's, were then 0.77 eV off, or 0.43 without Cr on BN, which was 2.2 eV too low. Three more were stopped unfinished.", "properties": {"electron barrier": {"bar": "missed, with an error in a change of substrate of 0.63 eV, against a bar of 0.40 and 1.31 for predicting no change", "least_change_taken_as_resolved": "0.65 eV"}, "hole barrier": {"bar": "missed, with an error in a change of substrate of 0.80 eV, against a bar of 0.40 and 1.71 for predicting no change", "least_change_taken_as_resolved": "0.8 eV"}}, "failed": {"a barrier's change between two metals on one substrate": "an error of 0.44 eV, against a bar of 0.40 and 0.38 for predicting no change", "work of separation": "an error in a change of 1.04 J/m², against a bar of 0.45 and 0.54 for predicting no change"}}, "known_limit": "Against measurements of liquid metals on crystals with a gap, this method's works of separation did worse than predicting no change. They are those of ideal, clean faces, and can be many times the measured ones, above all on diamond, SiC and nitrides.", "warnings": ["Nothing tests how far the two crystals would react in time, or whether this interface could be grown. Other faces, endings or oxygen contents can give very different values."], "substrate": {"formula": "AlN", "space_group": "P6_3mc", "lattice_lengths_A": [3.102, 3.102, 4.972], "face": "(10-10)", "cells_in_the_ending": 1, "outer_planes_before_relaxing": "AlN, AlN at 0.9 Å, AlN at 2.7 Å", "on_the_relaxed_bare_face": "each element's outermost atom lies at a depth of 0.0 Å for N and 0.2 Å for Al", "hse06_gap_eV": 5.64, "r2scan_rvv10_gap_without_spin_orbit_coupling_eV": 4.88, "spin_orbit_coupling_included": false, "bare_ionisation_energy_eV": 6.85, "bare_electron_affinity_eV": 1.21}, "film": {"formula": "W5Si3", "space_group": "I4/mcm", "lattice_lengths_A": [9.595, 9.595, 4.925], "face": "(100)", "cells_in_the_ending": 1, "outer_planes_before_relaxing": "W₂, Si₂ at 1.0 Å, W₂ at 1.9 Å, W₂Si₂ at 2.7 Å", "on_the_relaxed_bare_face": "each element's outermost atom lies at a depth of 0.0 Å for W and 0.6 Å for Si", "note": "The lattice lengths are the unstrained crystal's, and the bare levels the strained film's.", "bare_work_function_eV": 4.29}, "fit": "1 cell of W₅Si₃(100) on 3 of AlN(10-10), with [001] along [0001], in 46.3 Å² and 132 atoms; the film is strained by +0.9% and −3.0% in the plane and +1.0% along its normal", "values": {"electron_barrier_eV": 2.48, "hole_barrier_eV": 3.16, "work_of_separation_J_per_m2": 1.9, "shortest_distance_across_A": 1.93, "interface_dipole_eV": 0.6}, "standard_errors": {}, "definitions": {"electron_barrier_eV": "The substrate's conduction edge less the Fermi level.", "hole_barrier_eV": "The Fermi level less the substrate's valence edge.", "work_of_separation_J_per_m2": "The energy to part the interface into two relaxed slabs, with the film still strained.", "shortest_distance_across_A": "The shortest distance between an atom of the substrate and one of the film.", "interface_dipole_eV": "How far joining raises the film's levels against the substrate's, from where a common vacuum level puts them."}, "search": ["the learned potential PET-MAD, with D3's dispersion, relaxed 32 placings, and has a work of separation of 1.80 J/m² for this one", "AlN ends, before relaxing and in one cell of its face, in AlN, AlN at 0.9 Å, AlN at 2.7 Å", "W₅Si₃ ends, before relaxing and in one cell of its face, in W₂, Si₂ at 1.0 Å, W₂ at 1.9 Å, W₂Si₂ at 2.7 Å"], "other_endings": [], "bonding": "shortest distance across 1.93 Å (Si–N, the film's atom first); contacts within 1.17 times their covalent radii and 0.7 Å of both atoms' shortest: Si–N 2.2 per nm² at 1.93 Å, W–N 4.3 per nm² at 2.03–2.65 Å, W–Al 6.5 per nm² at 2.59–2.73 Å", "structure": {"cell_A": [[0.0, 4.972, 0.0], [-9.305, 0.0, 0.0], [0.0, 0.0, 46.08]], "symbols": "Al N Al N Al N Al N Al N Al N Al N Al N Al N Al N Al N Al N Al N Al N Al N Al N Al N Al N Al N Al N Al N Al N Al N Al N Al N Al N Al N Al N Al N Al N Al N Al N Al N Al N Al N Al N Al N Al N Al N Al N Al N Al N W W Si Si W W W W Si Si W W Si Si W W W W Si Si W W W W Si Si W W Si Si W W W W Si Si W W W W Si Si W W Si Si W W", "substrate_atoms": 84, "positions_from_the_learned_potential_A": [[-3.1, 4.84, 6.73], [-3.1, 3.09, 6.53], [-4.65, 2.5, 7.3], [-4.65, 0.6, 7.36], [-4.65, 4.95, 9.21], [-4.65, 3.06, 9.17], [-6.2, 2.49, 10.05], [-6.2, 0.59, 10.06], [-3.1, 4.96, 11.85], [-3.1, 3.07, 11.85], [-4.65, 2.48, 12.75], [-4.65, 0.58, 12.75], [-4.65, 4.96, 14.54], [-4.65, 3.07, 14.54], [-6.2, 2.48, 15.43], [-6.2, 0.58, 15.43], [-3.1, 4.96, 17.22], [-3.1, 3.07, 17.22], [-4.65, 2.48, 18.12], [-4.65, 0.58, 18.12], [-4.66, 4.96, 19.9], [-4.65, 3.07, 19.94], [-6.2, 2.46, 20.79], [-6.19, 0.57, 20.84], [-3.16, 0.02, 22.61], [-3.15, 3.09, 22.73], [-4.8, 2.42, 23.55], [-4.7, 0.57, 23.6], [-0.0, 4.84, 6.73], [-0.0, 3.09, 6.53], [-1.55, 2.5, 7.3], [-1.55, 0.6, 7.36], [-1.55, 4.95, 9.21], [-1.55, 3.06, 9.17], [-3.1, 2.49, 10.05], [-3.1, 0.59, 10.06], [-0.0, 4.96, 11.85], [-0.0, 3.07, 11.85], [-1.55, 2.48, 12.75], [-1.55, 0.58, 12.75], [-1.55, 4.96, 14.54], [-1.55, 3.07, 14.54], [-3.1, 2.48, 15.43], [-3.1, 0.58, 15.43], [-0.0, 4.96, 17.22], [-0.0, 3.07, 17.22], [-1.55, 2.48, 18.12], [-1.55, 0.58, 18.12], [-1.56, 4.97, 19.9], [-1.58, 3.07, 19.94], [-3.12, 2.47, 20.81], [-3.13, 0.58, 20.83], [-9.21, 4.97, 22.51], [-9.25, 3.1, 22.51], [-1.45, 2.48, 23.29], [-1.49, 0.62, 23.22], [-6.21, 4.84, 6.73], [-6.2, 3.09, 6.53], [-7.75, 2.5, 7.3], [-7.76, 0.6, 7.36], [-7.76, 4.95, 9.21], [-7.76, 3.06, 9.17], [-0.0, 2.49, 10.05], [-0.0, 0.59, 10.06], [-6.2, 4.96, 11.85], [-6.2, 3.07, 11.85], [-7.75, 2.48, 12.75], [-7.75, 0.58, 12.75], [-7.75, 4.96, 14.54], [-7.75, 3.07, 14.54], [-9.3, 2.48, 15.43], [-9.3, 0.58, 15.43], [-6.2, 4.96, 17.22], [-6.2, 3.07, 17.22], [-7.75, 2.48, 18.12], [-7.75, 0.58, 18.12], [-7.73, 4.97, 19.89], [-7.73, 3.07, 19.9], [-9.29, 2.46, 20.72], [-9.29, 0.58, 20.74], [-6.24, 4.96, 22.67], [-6.23, 3.08, 22.62], [-7.78, 2.37, 23.3], [-7.77, 0.6, 23.44], [-2.98, 0.6, 39.55], [-1.77, 3.08, 39.54], [-4.17, 3.07, 38.88], [-0.58, 0.59, 38.87], [-9.18, 3.07, 37.85], [-4.87, 0.59, 37.85], [-2.38, 1.83, 37.14], [-2.37, 4.32, 37.14], [-7.03, 1.83, 37.53], [-7.03, 4.32, 37.52], [-4.98, 3.08, 36.45], [-9.08, 0.59, 36.45], [-0.79, 3.08, 35.53], [-3.96, 0.59, 35.54], [-7.66, 3.08, 35.13], [-6.4, 0.59, 35.13], [-1.68, 0.59, 34.51], [-3.08, 3.08, 34.51], [-8.6, 0.6, 33.99], [-5.46, 3.07, 33.99], [-4.46, 0.59, 33.12], [-0.3, 3.08, 33.12], [-7.03, 4.32, 32.38], [-7.03, 1.84, 32.37], [-2.38, 4.32, 32.37], [-2.38, 1.83, 32.37], [-0.29, 0.6, 31.63], [-4.46, 3.07, 31.62], [-5.46, 0.58, 30.73], [-8.59, 3.08, 30.78], [-3.08, 0.6, 30.25], [-1.68, 3.08, 30.25], [-6.41, 3.08, 29.62], [-7.67, 0.59, 29.63], [-3.99, 3.06, 29.21], [-0.79, 0.61, 29.23], [-9.07, 3.08, 28.32], [-4.96, 0.59, 28.19], [-2.4, 1.83, 27.65], [-2.4, 4.33, 27.68], [-7.03, 1.83, 27.24], [-7.02, 4.32, 27.23], [-4.89, 3.08, 26.86], [-9.16, 0.58, 26.96], [-0.6, 3.06, 25.95], [-4.2, 0.58, 25.55], [-1.72, 0.56, 25.2], [-2.98, 3.12, 25.25]], "relaxed_positions_A": [[-3.1, 4.84, 6.73], [-3.1, 3.09, 6.53], [-4.65, 2.5, 7.3], [-4.65, 0.6, 7.36], [-4.65, 4.95, 9.21], [-4.65, 3.06, 9.17], [-6.2, 2.49, 10.05], [-6.2, 0.59, 10.06], [-3.1, 4.96, 11.85], [-3.1, 3.07, 11.85], [-4.65, 2.48, 12.75], [-4.65, 0.58, 12.75], [-4.65, 4.96, 14.54], [-4.65, 3.07, 14.54], [-6.2, 2.48, 15.43], [-6.2, 0.58, 15.43], [-3.1, 4.96, 17.22], [-3.1, 3.07, 17.22], [-4.65, 2.48, 18.12], [-4.65, 0.58, 18.12], [-4.67, 4.97, 19.92], [-4.66, 3.07, 19.93], [-6.21, 2.47, 20.84], [-6.19, 0.58, 20.84], [-3.14, 0.03, 22.62], [-3.14, 3.11, 22.69], [-4.75, 2.47, 23.54], [-4.69, 0.61, 23.56], [-0.0, 4.84, 6.73], [-0.0, 3.09, 6.53], [-1.55, 2.5, 7.3], [-1.55, 0.6, 7.36], [-1.55, 4.95, 9.21], [-1.55, 3.06, 9.17], [-3.1, 2.49, 10.05], [-3.1, 0.59, 10.06], [0.0, 4.96, 11.85], [0.0, 3.07, 11.85], [-1.55, 2.48, 12.75], [-1.55, 0.58, 12.75], [-1.55, 4.96, 14.54], [-1.55, 3.07, 14.54], [-3.1, 2.48, 15.43], [-3.1, 0.58, 15.43], [0.0, 4.96, 17.22], [0.0, 3.07, 17.22], [-1.55, 2.48, 18.12], [-1.55, 0.58, 18.12], [-1.56, 4.97, 19.92], [-1.58, 3.07, 19.92], [-3.12, 2.48, 20.83], [-3.13, 0.59, 20.81], [-9.22, 4.98, 22.52], [-9.27, 3.11, 22.5], [-1.47, 2.49, 23.34], [-1.5, 0.63, 23.21], [-6.21, 4.84, 6.73], [-6.2, 3.09, 6.53], [-7.75, 2.5, 7.3], [-7.76, 0.6, 7.36], [-7.76, 4.95, 9.21], [-7.76, 3.06, 9.17], [-0.0, 2.49, 10.05], [-0.0, 0.59, 10.06], [-6.2, 4.96, 11.85], [-6.2, 3.07, 11.85], [-7.75, 2.48, 12.75], [-7.75, 0.58, 12.75], [-7.75, 4.96, 14.54], [-7.75, 3.07, 14.54], [-9.3, 2.48, 15.43], [-9.3, 0.58, 15.43], [-6.2, 4.96, 17.22], [-6.2, 3.07, 17.22], [-7.75, 2.48, 18.12], [-7.75, 0.58, 18.12], [-7.73, 4.97, 19.91], [-7.73, 3.07, 19.9], [-9.29, 2.47, 20.74], [-9.29, 0.59, 20.73], [-6.25, 4.98, 22.69], [-6.25, 3.09, 22.66], [-7.82, 2.4, 23.42], [-7.77, 0.62, 23.41], [-2.92, 0.56, 39.64], [-1.71, 3.04, 39.63], [-4.11, 3.03, 38.96], [-0.53, 0.55, 38.96], [-9.12, 3.03, 37.93], [-4.81, 0.55, 37.94], [-2.32, 1.79, 37.23], [-2.32, 4.28, 37.23], [-6.97, 1.79, 37.61], [-6.97, 4.28, 37.61], [-4.92, 3.04, 36.54], [-9.02, 0.55, 36.54], [-0.73, 3.04, 35.62], [-3.91, 0.55, 35.62], [-7.6, 3.04, 35.22], [-6.34, 0.55, 35.22], [-1.62, 0.55, 34.6], [-3.02, 3.04, 34.6], [-8.54, 0.56, 34.07], [-5.4, 3.03, 34.07], [-4.4, 0.55, 33.21], [-0.24, 3.04, 33.21], [-6.97, 4.28, 32.46], [-6.97, 1.8, 32.46], [-2.32, 4.28, 32.46], [-2.32, 1.79, 32.46], [-0.24, 0.56, 31.71], [-4.4, 3.03, 31.71], [-5.42, 0.55, 30.82], [-8.53, 3.04, 30.85], [-3.05, 0.56, 30.29], [-1.62, 3.04, 30.32], [-6.33, 3.04, 29.71], [-7.62, 0.55, 29.72], [-3.9, 3.03, 29.27], [-0.76, 0.58, 29.3], [-9.04, 3.04, 28.39], [-4.86, 0.55, 28.29], [-2.31, 1.79, 27.64], [-2.3, 4.29, 27.69], [-6.96, 1.79, 27.35], [-6.96, 4.28, 27.35], [-4.85, 3.04, 26.93], [-9.09, 0.54, 27.04], [-0.46, 2.99, 25.92], [-4.11, 0.58, 25.4], [-1.6, 0.54, 25.24], [-2.98, 3.14, 25.34]], "largest_force_eV_per_A": 0.053}, "run_times": ["structure search with the learned potential PET-MAD and D3 (132 atoms): 328 s on 16 vCPUs (AMD EPYC).", "r²SCAN+rVV10 potentials and edges of a bulk crystal in our DFT code (4 atoms): 4 s on 16 vCPUs (AMD EPYC).", "HSE06 band edges of a bulk crystal in our DFT code (4 atoms): 8 s on 16 vCPUs (Intel Xeon).", "r²SCAN+rVV10 relaxation of a slab in our DFT code, 3 runs (48 to 132 atoms): 35 to 316 s each on 16 vCPUs (AMD EPYC).", "r²SCAN+rVV10 single point of a slab in our DFT code, 3 runs (48 to 132 atoms): 65 to 278 s each on 16 vCPUs (AMD EPYC)."]}